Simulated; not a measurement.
{"property": "local vibrational modes of a defect", "host": "wurtzite GaN", "formula": "GaN", "defect": "B on a site of Ga paired with a vacancy of Ga", "symbol": "B_Ga–v_Ga", "charge": "-1", "space_group_of_the_host": "P6_3mc", "series": ["Local modes of B on a site of Ga paired with another defect, in wurtzite GaN", "Local modes of B_Ga–v_Ga in wurtzite GaN, by charge", "Local modes of B_Ga–v_Ga(-1) across hosts"], "method": "Every value is calculated by DFT, and not measured, in the plane-wave PAW program VASP 6.6.1, and is in the meta-GGA r²SCAN unless it's under another method's name. The cell has 72 sites, on the lattice of r²SCAN in our DFT code, with one mean-value k-point, a cutoff of 500 eV and the PAW files B_GW, Ga_d_GW and N_GW_new. Its charge has a uniform background, and its forces no correction for that. Each run began with a rough one in PBEsol, from neutral atoms, whose mismatch in charge can set off a BRMIX warning there. The form and spin that it starts from were the lowest at this charge in HSE06, in a search of many sites, shapes and spins in our DFT code, on an earlier build, in which this charge is stable for some Fermi levels. That leaves out states whose carrier spreads into the host's bands. Such a search misses a lower form in about 4% of cases. r²SCAN relaxed that start, and moved the light atom (B#1) by ±0.02 Å along three axes. The other force constants began as the perfect supercell's in r²SCAN, with guessed springs for new bonds. Those that a local mode needs were then calculated, by further moves along it, until at least 95% of it lay along calculated moves. That analysis is by our own code. To compare methods, the screened hybrid HSE06 and the GGAs PBEsol and RPBE were each set to relax the defect in that cell, and to move it there along the highest of those modes, up to three (only the highest of a degenerate set), allowing for a small change in their shape. All keep that one lattice. Each method's own would change its values. There is no dispersion term, spin–orbit coupling, temperature or zero-point expansion of the lattice.", "lab_check": "For modes of heavier atoms, r²SCAN passed a check against 45 measured lines in semiconductors, with none in an oxide. It found no mode for one. Its harmonic values of the rest were 2.0% off on average and 9% at worst, and its changes between defects in one host were 8% off, with the right sign in 269 of the 270 that were over 3%. HSE06 was about 2% off, and PBEsol and RPBE 3 to 4% too low. Over both H and heavier atoms, 45 isotope shifts were 4.6% off. Most of the measured lines were read in abstracts, reviews and tables, and no mode in a gap of the host's bands was among them.", "known_error": "In 95 defects in oxides, nitrides and other crystals with wide gaps, a cell of about twice this size changed local modes by 0.5% on average and 2.6% at most, but for one that relaxed otherwise. A 2×2×2 k-mesh changed those of about 120 defects by 0.2% on average and 3% at most. Harder PAW files at 950 eV changed 115 defects' modes by 0.5% on average and 7% at most. Moving every atom changed three defects' by at most 0.2%. A mode near a band's edge can count as local in one cell and not in another, and one can be missed if it's weakly localised, above all in a gap, or if it lies mostly on a displaced neighbour. Under 1,000 cm⁻¹ HSE06's values, which come from its forces, are now and then rough. ", "definitions": "A local mode here lies outside the perfect crystal's phonon bands (over 1% above their top, or in a gap and 2.5% clear of them), and has at least 30% of its kinetic energy on the light atoms and their neighbours. The defect's other atoms may have modes of their own, which are given apart, and only where they were calculated and lie over 2% above the bands. The point group is that of the atoms within about 3 Å of the defect, to 0.05 Å. Modes that it makes degenerate are given as one, at their mean, since the cell's shape and its k-points can split them, and can lower the point group too. Wavenumbers are harmonic unless they're called anharmonic, and are for each element's commonest isotope. Whether a mode shows in infrared absorption or Raman scattering isn't calculated. A light atom's force constants and own wavenumbers are with every other atom held, along its three principal axes, and aren't lines of a spectrum. Its quartiles are those of the wavenumbers among which its kinetic energy along that axis is shared once all atoms move. Inside the host's bands these are rough, since they rest mostly on the perfect crystal's force constants, and are no sharp lines. A small v is a vacancy.", "notes": ["PBEsol has no value for a mode that may mix strongly with others in that method, or that it found unstable.", "RPBE has no value for a mode that may mix strongly with others in that method, or that it found unstable."], "structure_in_r²SCAN": {"shape": "One B lies on a 4-fold site of Ga, with 4 N at 1.59 to 1.68 Å. A 4-fold site of Ga is empty, 3.25 Å from the B.", "point_group": "C1", "atoms_Å": {"B#1": "0.000 0.000 0.000", "N#2": "-0.183 1.458 -0.609", "N#3": "1.363 -0.737 -0.547", "N#4": "-1.357 -0.768 -0.554", "N#5": "0.017 0.039 1.675", "N#6": "1.608 4.794 -0.645", "Ga#7": "-1.514 -2.682 0.012", "N#8": "1.623 2.818 2.160"}, "largest_force_left_eV/Å": 0.005}, "electrons_in_r²SCAN": {"net_spin_μB": 2, "moments_in_the_atoms'_spheres_μB": {"N#2": 0.58, "N#4": 0.06, "N#6": 0.06, "N#8": 0.54}, "least_gap_within_one_spin_at_the_k_point_eV": 0.37, "energies_of_other_net_spins_above_it_unrelaxed_eV": {"0 μB, with every electron paired (opposed spins weren't tried, and may lie lower)": 0.84, "4 μB": 2.86}}, "top_of_the_host's_phonon_bands_in_r²SCAN": "742 cm⁻¹, from the force constants of a perfect cell of 156 sites. Those lack the long-range field of the longest longitudinal optical waves, which may lie higher, or in a gap. Without that field a gap among the optical bands can also close, and a mode in it then isn't listed.", "local_modes": [{"r²SCAN_wavenumber_cm⁻¹": 805, "degeneracy": 1, "lies": "9% above the host's phonon bands", "shares_of_its_kinetic_energy": {"B#1": 0.51, "N#2": 0.19, "N#5": 0.07, "N#4": 0.07, "N#3": 0.05}, "moves_for_a_longest_of_1": {"B#1": "0.24 -0.90 0.36", "N#2": "-0.13 0.48 -0.21", "N#3": "0.14 0.14 -0.19", "N#4": "-0.23 0.15 -0.17", "N#5": "-0.08 0.28 0.15", "N#6": "-0.08 -0.02 -0.02"}, "changes_of_bonds_with_those_moves": {"B#1–N#2": 1.53, "B#1–N#3": -0.37, "B#1–N#5": -0.19}, "direction_of_B#1's_move": "69° from the c axis", "isotopes_in_r²SCAN": [{"change": "¹⁰B in place of ¹¹B at B#1", "wavenumber_cm⁻¹": 826, "shift_cm⁻¹": 21.1}, {"change": "¹⁵N in place of ¹⁴N at N#2", "wavenumber_cm⁻¹": 801, "shift_cm⁻¹": -4.6}], "by_method_cm⁻¹": {"r²SCAN": 805, "HSE06": 827, "PBEsol": 824, "RPBE": 820}, "methods'_range_as_%_of_their_mean": 2.6}, {"r²SCAN_wavenumber_cm⁻¹": 762, "degeneracy": 1, "lies": "3% above the host's phonon bands, but so near them that the longest longitudinal optical waves, which the cell lacks, may reach it", "shares_of_its_kinetic_energy": {"N#6": 0.33, "B#1": 0.2, "N#2": 0.07, "N#4": 0.07, "N#3": 0.04, "N#5": 0.02}, "moves_for_a_longest_of_1": {"B#1": "-0.50 0.09 0.73", "N#2": "0.23 -0.10 -0.41", "N#3": "0.02 0.11 -0.34", "N#4": "0.19 -0.08 -0.40", "N#5": "0.24 -0.07 0.10", "N#6": "0.98 -0.08 -0.17", "N#8": "0.17 0.10 0.01"}, "changes_of_bonds_with_those_moves": {"B#1–N#2": 0.18, "B#1–N#3": 0.78, "B#1–N#5": -0.63}, "direction_of_B#1's_move": "34° from the c axis", "isotopes_in_r²SCAN": [{"change": "¹⁰B in place of ¹¹B at B#1", "no_value": "It then mixes with other modes, or no longer counts as local."}, {"change": "¹⁵N in place of ¹⁴N at N#6", "no_value": "It then mixes with other modes, or no longer counts as local."}], "by_method_cm⁻¹": {"r²SCAN": 762, "HSE06": 776}, "methods'_range_as_%_of_their_mean": 1.8}, {"r²SCAN_wavenumber_cm⁻¹": 484, "degeneracy": 1, "lies": "in the gap between the host's phonon bands, from 342 to 538 cm⁻¹", "shares_of_its_kinetic_energy": {"N#3": 0.24, "N#2": 0.21, "B#1": 0.15, "N#5": 0.13, "N#4": 0.13}, "moves_for_a_longest_of_1": {"B#1": "-0.61 -0.60 -0.32", "N#2": "0.85 0.07 0.39", "N#3": "-0.70 -0.67 -0.25", "N#4": "-0.64 -0.11 -0.33", "N#5": "-0.51 -0.55 -0.08", "Ga#7": "0.04 0.05 0.01", "N#8": "0.00 -0.06 0.04"}, "changes_of_bonds_with_those_moves": {"B#1–N#2": 0.18, "B#1–N#4": -0.2, "B#1–N#5": 0.24}, "isotopes_in_r²SCAN": [{"change": "¹⁰B in place of ¹¹B at B#1", "wavenumber_cm⁻¹": 487, "shift_cm⁻¹": 3.2}], "by_method_cm⁻¹": {"r²SCAN": 484, "HSE06": 480, "PBEsol": 469, "RPBE": 475}, "methods'_range_as_%_of_their_mean": 3.1}, {"r²SCAN_wavenumber_cm⁻¹": 455, "degeneracy": 1, "lies": "in the gap between the host's phonon bands, from 342 to 538 cm⁻¹", "shares_of_its_kinetic_energy": {"B#1": 0.23, "N#3": 0.19, "N#4": 0.14, "N#5": 0.13, "N#2": 0.12}, "moves_for_a_longest_of_1": {"B#1": "-0.64 0.50 0.59", "N#2": "-0.34 0.42 0.36", "N#3": "-0.59 0.35 0.45", "N#4": "-0.47 0.33 0.38", "N#5": "-0.39 0.26 0.49"}, "changes_of_bonds_with_those_moves": {"B#1–N#3": 0.15}, "direction_of_B#1's_move": "54° from the c axis", "isotopes_in_r²SCAN": [{"change": "¹⁰B in place of ¹¹B at B#1", "wavenumber_cm⁻¹": 460, "shift_cm⁻¹": 4.4}]}, {"r²SCAN_wavenumber_cm⁻¹": 445, "degeneracy": 1, "lies": "in the gap between the host's phonon bands, from 342 to 538 cm⁻¹", "shares_of_its_kinetic_energy": {"B#1": 0.23, "N#2": 0.21, "N#5": 0.14, "N#3": 0.11, "N#4": 0.1}, "moves_for_a_longest_of_1": {"B#1": "-0.28 0.58 -0.77", "N#2": "-0.15 0.59 -0.59", "N#3": "-0.23 0.32 -0.47", "N#4": "-0.23 0.28 -0.45", "N#5": "-0.16 0.33 -0.59", "N#6": "0.00 -0.05 0.02", "Ga#7": "0.00 -0.07 0.03", "N#8": "0.03 0.04 -0.02"}, "changes_of_bonds_with_those_moves": {"B#1–N#5": 0.18}, "direction_of_B#1's_move": "40° from the c axis", "isotopes_in_r²SCAN": [{"change": "¹⁰B in place of ¹¹B at B#1", "wavenumber_cm⁻¹": 449, "shift_cm⁻¹": 4.6}]}, {"r²SCAN_wavenumber_cm⁻¹": 359, "degeneracy": 1, "lies": "in the gap between the host's phonon bands, from 342 to 538 cm⁻¹", "motion": "It's mostly a motion of other atoms, with under a tenth of its kinetic energy on B#1.", "shares_of_its_kinetic_energy": {"N#2": 0.5, "B#1": 0.09, "Ga#7": 0.07, "N#4": 0.06}, "moves_for_a_longest_of_1": {"B#1": "0.34 0.31 0.07", "N#2": "0.80 0.53 0.27", "N#3": "0.14 0.04 0.03", "N#4": "0.18 0.30 0.00", "N#5": "0.09 0.06 0.08", "N#6": "0.01 0.10 -0.04", "Ga#7": "-0.02 -0.16 0.02", "N#8": "-0.01 0.00 0.18"}, "changes_of_bonds_with_those_moves": {"B#1–N#4": 0.16}, "isotopes_in_r²SCAN": [{"change": "¹⁰B in place of ¹¹B at B#1", "wavenumber_cm⁻¹": 360, "shift_cm⁻¹": 1.4}, {"change": "¹⁵N in place of ¹⁴N at N#2", "wavenumber_cm⁻¹": 353, "shift_cm⁻¹": -6.1}]}], "modes_above_the_bands_on_the_defect's_other_atoms": [{"r²SCAN_wavenumber_cm⁻¹": 776, "atom_with_the_largest_share": "N (33%), 3.8 Å from the nearest light atom, with Ga at 1.86 Å, Ga at 1.88 Å and Ga at 1.88 Å"}], "light_atoms_in_r²SCAN": [{"atom": "B#1", "neighbours_Å": {"N#2": 1.591, "N#3": 1.643, "N#4": 1.655, "N#5": 1.676}, "principal_axes": [{"axis": "0.23 -0.93 0.29", "force_constant_eV/Å²": 19.1, "own_wavenumber_cm⁻¹": 686, "quartiles_cm⁻¹": [460, 810, 810]}, {"axis": "-0.71 0.04 0.70", "force_constant_eV/Å²": 16.0, "own_wavenumber_cm⁻¹": 628, "quartiles_cm⁻¹": [460, 630, 760]}, {"axis": "0.67 0.36 0.65", "force_constant_eV/Å²": 13.9, "own_wavenumber_cm⁻¹": 586, "quartiles_cm⁻¹": [480, 570, 730]}]}], "bonds_by_method_Å": {"mean from B#1 to N#2 and N#3": {"r²SCAN": 1.617, "HSE06": 1.618, "PBEsol": 1.613, "RPBE": 1.609}}, "host_crystal": {"primitive_cell_Å": ["3.1839 0.0000 0.0000", "-1.5920 2.7574 0.0000", "0.0000 0.0000 5.1846"], "supercell_matrices": {"72 sites": [[-2, 1, 1], [2, -1, 1], [3, 3, 1]]}}, "run_times": ["r²SCAN relaxation, force constants and local modes, in VASP, in the small cell (71 atoms): 15,944 s on 16 vCPUs (AMD EPYC).", "HSE06 relaxation and displacements, in VASP, in the small cell (71 atoms): 5,394 s on 32 vCPUs (AMD EPYC).", "PBEsol relaxation and displacements, in VASP, in the small cell (71 atoms): 1,511 s on 16 vCPUs (AMD EPYC).", "RPBE relaxation and displacements, in VASP, in the small cell (71 atoms): 1,595 s on 16 vCPUs (AMD EPYC).", "r²SCAN single point at another spin, in VASP, in the small cell, 2 runs (71 atoms): 269 to 326 s each on 16 vCPUs (AMD EPYC, Intel Xeon)."]}